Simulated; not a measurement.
{"property": "nucleation of a metal on a surface: a small cluster", "metal": "Ir", "atoms": 2, "substrate": "monolayer 1T-SnS₂", "series": ["Ir clusters on monolayer 1T-SnS₂, by the number of atoms", "Clusters of 2 atoms on monolayer 1T-SnS₂, by the metal", "Clusters of 2 Ir atoms, by the substrate"], "slab": "It's one free-standing layer. Its cell has 48 atoms.", "method": "Plane-wave PAW DFT, with a dipole correction, a 2×2 k-mesh and 0.03 eV of Gaussian smearing, from which the energies are extrapolated to none. r²SCAN+rVV10 (cutoff 570 eV) chose the structures. PBEsol (420 eV) and rev-vdW-DF2 (420 eV) relaxed those again wherever they give a value, with no wider search. Each of these has its own lattice constant. HSE06+D3(BJ) (420 eV) gives single points on r²SCAN+rVV10's structures. In the DFT code each final energy had a search for lower electronic states with collinear spins, which doesn't try every magnetic order. There is no spin–orbit, zero-point or thermal term, and no vibrations were calculated. The free atom is in each method's lowest state, which needn't be the real atom's.", "search": "The learned potentials PET-MAD-S v1.6.0 and PET-OMat-S v1.0.0 (with D3) and a third one relaxed 430 random, grown and altered starts, and any that split or came within 4.3 Å of its periodic image was dropped. r²SCAN+rVV10 at 450 eV on a 1×1 k-mesh shifted off Γ began to relax 7 of their low structures, and went on with 1, of which 1 had the full settings. A potential also chose some of the relaxations' steps, but every structure here ends on DFT's own forces (at most 0.06 eV/Å, or 0.08 in the other relaxed methods).", "definitions": "On the learned potentials most of this metal's clusters break bonds of this surface, so flat and heaped ones aren't compared. The energies are of the lowest structure that was met by relaxing clusters onto the surface, and include any reaction, so the binding against free atoms is only a lower bound. A positive binding is a gain.", "known_errors": "This method missed our own marks against measurements. In r²SCAN+rVV10, dimers' binding on metals had a median error of 47% (0.09 eV; always guessing the measured median gives 34%), too strong in 6 of 14, with the right sign in 10 of 11 changes over 0.1 eV. Lone atoms' binding, nearly all on metals, had a median error of 26% (0.53 eV; always guessing the measured median gives 15%), too strong in 21 of 26, with the right sign in 48 of 62 changes over 0.1 eV. Whether the flat cluster of six is the lower gave the observed wetting in 50 of 59 pairs, and wrongly said 'wets' in 9 and 'does not wet' in 0, while guessing that metals alone are wetted gets 50. No nitride, silica or passivated face was among these. A search of twice the effort from another seed, on 5 random pairs of this sort, ended over 0.1 eV lower for 3 of 10 structures and as much higher for 1 (by at most 0.6 eV, or 4% of that one's binding against free atoms).", "doubts": ["Some of these results are doubtful; see the notes after them."], "energies_eV": {"binding per atom, against lone adatoms": {"r²SCAN+rVV10": 0.85, "PBEsol": 0.8, "rev-vdW-DF2": 0.73, "HSE06+D3(BJ)": 0.94}, "energy per atom over the bulk metal": {"r²SCAN+rVV10": 1.05, "PBEsol": 0.81, "rev-vdW-DF2": 0.8}, "binding per atom, against free atoms": {"r²SCAN+rVV10": 6.53, "PBEsol": 7.57, "rev-vdW-DF2": 6.91, "HSE06+D3(BJ)": 6.35}}, "agreement_on_the_sign": {"binding per atom, against lone adatoms": "all 4 methods agree"}, "structures_in_r²SCAN+rVV10": {"surface_cell_ang": [[14.62, 0.0], [7.31, 12.66]], "lowest": {"shape": "a line", "distances_between_neighbours_ang": [2.82], "each_atom's_nearest_in_the_slab_ang": ["S 2.24, S 2.27, S 2.36, Sn 2.47", "S 2.24, S 2.27, S 2.36, Sn 2.47"], "heights_over_the_clean_slab's_highest_atom_but_H_ang": [0.07, 0.07], "slab_bonds_parted": {"S–Sn": 2}, "largest_move_of_a_slab_atom_but_H_ang": 0.91, "bader_charge_e": 0.03, "atoms'_Hirshfeld_moments_muB": [0.0, 0.0], "moment_of_the_cell_muB": 0.0, "highest_filled_and_lowest_empty_level_on_the_mesh_from_the_vacuum_eV": [-5.97, -5.12], "binding_within_the_cluster_lifted_off_and_frozen_eV": 2.42, "binding_of_that_frozen_cluster_to_the_slab_eV": 10.64, "distance_to_its_periodic_image_ang": 11.8, "atoms_from_its_middle_ang": ["Ir 0.70 1.22 0.00", "Ir -0.70 -1.22 0.00"], "nearest_slab_atoms_ang": ["S 1.48 -0.85 0.33", "S -2.83 -0.44 -0.02", "S -1.04 2.67 -0.02", "S -0.87 -3.57 0.04", "S 2.66 2.54 0.04", "Sn 0.90 1.52 -2.45", "Sn -0.87 -1.54 -2.45"]}}, "states_in_HSE06+D3(BJ)": {"lowest": {"moment_of_the_cell_muB": 0.0, "highest_filled_and_lowest_empty_level_on_the_mesh_from_the_vacuum_eV": [-6.19, -4.91]}, "clean slab": {"band_edges_from_the_vacuum_on_a_3x3_mesh_through_Gamma_eV": [-7.41, -4.94]}}, "lone_adatom": {"binding_against_the_free_atom_eV": {"r²SCAN+rVV10": 5.68, "PBEsol": 6.77, "rev-vdW-DF2": 6.17, "HSE06+D3(BJ)": 5.41}, "in_r²SCAN+rVV10": {"each_atom's_nearest_in_the_slab_ang": ["S 2.25, S 2.25, S 2.27, Sn 2.48"], "heights_over_the_clean_slab's_highest_atom_but_H_ang": [0.09], "largest_move_of_a_slab_atom_but_H_ang": 0.92, "bader_charge_e": 0.07, "atoms'_Hirshfeld_moments_muB": [0.4], "moment_of_the_cell_muB": 1.0, "highest_filled_and_lowest_empty_level_on_the_mesh_from_the_vacuum_eV": [-5.74, -5.29]}}, "free_atom's_unpaired_electrons": {"r²SCAN+rVV10": 3.0, "PBEsol": 3.0, "rev-vdW-DF2": 3.0, "HSE06+D3(BJ)": 3.0}, "bulk_metal_cohesive_energy_eV": {"r²SCAN+rVV10": 7.58, "PBEsol": 8.38, "rev-vdW-DF2": 7.71}, "clean_slab_in_r²SCAN+rVV10": {"band_edges_from_the_vacuum_on_a_3x3_mesh_through_Gamma_eV": [-7.12, -5.16]}, "notes_on_the_results": {"doubts": ["On the learned potentials, bonds of the slab parted under 71% of the clusters of four that were let down on it. Such structures are many, so a lower one may well have been missed, for the lone adatom too."]}, "run_times": ["relaxations with a learned potential, and not DFT, 3 runs (49 to 50 atoms): 3 to 14 s each on one shared H100.", "search for a cluster's structures on the learned potential PET-MAD-S v1.6.0, 2 runs (49 to 50 atoms): 200 to 280 s each on 8 vCPUs (AMD EPYC).", "search for a cluster's structures on the learned potential PET-OMat-S v1.0.0, 2 runs (49 to 50 atoms): 174 to 315 s each on 8 vCPUs (AMD EPYC).", "r²SCAN+rVV10 points of a first look at a cluster, in the DFT code, 9 runs (49 to 50 atoms): 87 to 280 s each on 8 vCPUs (AMD EPYC, AMD EPYC 9755, Intel Xeon).", "r²SCAN+rVV10 points of a first look at a cluster (first steps chosen on PET-OMat-S v1.0.0, corrected to them), in the DFT code, 2 runs (49 to 50 atoms): 236 to 308 s each on 8 vCPUs (AMD EPYC 9755, Intel Xeon).", "r²SCAN+rVV10 points that relax a cluster, in the DFT code (50 atoms): 87 s on 8 vCPUs (Intel Xeon).", "r²SCAN+rVV10 points that relax a cluster, with the search for lower states, in the DFT code (50 atoms): 513 s on 16 vCPUs (Intel Xeon).", "PBEsol points that relax a cluster, with the search for lower states, in the DFT code (50 atoms): 186 s on 16 vCPUs (Intel Xeon).", "rev-vdW-DF2 points that relax a cluster, with the search for lower states, in the DFT code, 2 runs (49 to 50 atoms): 96 to 284 s each on 16 vCPUs (AMD EPYC, Intel Xeon).", "HSE06+D3(BJ) single point of a cluster on its slab, with the search for lower states, in the DFT code (50 atoms): 33 s on one H100.", "r²SCAN+rVV10 single points of a cluster lifted off its slab, with the search for lower states, in the DFT code (2 atoms): 227 s on 8 vCPUs (AMD EPYC 9755).", "r²SCAN+rVV10 scan of a sheet's lattice constant in the DFT code (3 atoms): 14 s on 8 vCPUs (AMD EPYC).", "r²SCAN+rVV10 relaxation of a clean slab (48 atoms): 75 s on 16 vCPUs (AMD EPYC).", "test of whether clusters break a slab's bonds, on the learned potential PET-MAD-S v1.6.0 (52 atoms): 106 s on 4 vCPUs (AMD EPYC).", "test of whether clusters break a slab's bonds, on the learned potential PET-OMat-S v1.0.0 (52 atoms): 80 s on 4 vCPUs (AMD EPYC).", "drawing of a cluster's random starts, 5 runs (49 to 51 atoms): 2 to 4 s each on 4 vCPUs (AMD EPYC, Intel Xeon).", "r²SCAN+rVV10 points of a first look at a cluster (first steps chosen on PET-MAD-S v1.6.0, corrected to them), in the DFT code (49 atoms): 106 s on 8 vCPUs (AMD EPYC).", "r²SCAN+rVV10 points that relax a cluster (first steps chosen on PET-MAD-S v1.6.0, corrected to them), in the DFT code (49 atoms): 197 s on 8 vCPUs (AMD EPYC 9755).", "r²SCAN+rVV10 points that relax a cluster, with the search for lower states (first steps chosen on PET-MAD-S v1.6.0, corrected to them), in the DFT code (49 atoms): 432 s on 16 vCPUs (AMD EPYC).", "PBEsol scan of a sheet's lattice constant in the DFT code (3 atoms): 15 s on 8 vCPUs (AMD EPYC).", "PBEsol relaxation of a clean slab, 2 runs (48 atoms): 13 to 287 s each on 16 vCPUs (AMD EPYC, Intel Xeon).", "PBEsol points that relax a cluster, with the search for lower states (first steps chosen on PET-MAD-S v1.6.0, corrected to them), in the DFT code (49 atoms): 260 s on 16 vCPUs (Intel Xeon).", "rev-vdW-DF2 scan of a sheet's lattice constant in the DFT code (3 atoms): 21 s on 8 vCPUs (AMD EPYC).", "rev-vdW-DF2 relaxation of a clean slab, 2 runs (48 atoms): 18 to 114 s each on 16 vCPUs (AMD EPYC, Intel Xeon 6975P-C).", "rev-vdW-DF2 points that relax a cluster, with the search for lower states (first steps chosen on PET-MAD-S v1.6.0, corrected to them), in the DFT code (49 atoms): 417 s on 16 vCPUs (AMD EPYC).", "HSE06+D3(BJ) single point of a cluster on its slab, with the search for lower states, in the DFT code (49 atoms): 425 s on 32 vCPUs (Intel Xeon).", "r²SCAN+rVV10 single point of a clean slab, with the search for lower states, in the DFT code (48 atoms): 104 s on 16 vCPUs (Intel Xeon).", "r²SCAN+rVV10 states of a free atom in the DFT code (1 atoms): 242 s on 8 vCPUs (AMD EPYC).", "r²SCAN+rVV10 relaxation of a bulk metal in the DFT code (1 atoms): 12 s on 8 vCPUs (AMD EPYC).", "r²SCAN+rVV10 single point of a clean slab, for its band edges, in the DFT code (48 atoms): 9 s on one H200.", "PBEsol single point of a clean slab, with the search for lower states, in the DFT code (48 atoms): 36 s on 16 vCPUs (AMD EPYC).", "PBEsol states of a free atom in the DFT code (1 atoms): 30 s on 8 vCPUs (AMD EPYC).", "PBEsol relaxation of a bulk metal in the DFT code (1 atoms): 8 s on 8 vCPUs (AMD EPYC).", "rev-vdW-DF2 single point of a clean slab, with the search for lower states, in the DFT code (48 atoms): 49 s on 16 vCPUs (AMD EPYC).", "rev-vdW-DF2 states of a free atom in the DFT code (1 atoms): 164 s on 8 vCPUs (AMD EPYC).", "rev-vdW-DF2 relaxation of a bulk metal in the DFT code (1 atoms): 7 s on 8 vCPUs (AMD EPYC).", "HSE06+D3(BJ) single point of a clean slab, with the search for lower states, in the DFT code (48 atoms): 22 s on one H200.", "HSE06+D3(BJ) states of a free atom in the DFT code (1 atoms): 198 s on 8 vCPUs (AMD EPYC).", "HSE06+D3(BJ) single point of a clean slab, for its band edges, in the DFT code (48 atoms): 7 s on one H200."]}